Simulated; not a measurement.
{"title": "Native point defects in W", "crystal": {"formula": "W", "structure": "bcc", "space group": "Im-3m (229)", "r²SCAN conventional cell's edges in Å, and its angles": [3.169, 3.169, 3.169, 90.0, 90.0, 90.0]}, "method": "Plane-wave PAW DFT in our DFT code, in a periodic cell of 108 sites, at the perfect crystal's lattice at 0 K, with no spin–orbit coupling or zero-point energy. The learned potential PET-MAD proposed the starting structures, and gives none of the values. Structures and vibrations are r²SCAN's, without spin, with 0.25 eV of Gaussian smearing and k-points about 0.23 Å⁻¹ apart. Energies are single points on an interpolated mesh that is three times as fine, extrapolated from 0.15 eV of smearing to none, each with a search for lower electronic and magnetic states at 0.33 Å⁻¹. PBEsol and RPBE take those structures, scaled to their own volumes of the crystal. The smooth cutoff's middle is 360 eV in r²SCAN and 360 eV in the others. Each energy is corrected to zero pressure, by r²SCAN's stress and bulk modulus.", "lab_check": "This method missed its lab check. The main method differed from the measured values of 12 energies of vacancies' formation and migration by 12% on average; 5 elements' activation energies of self-diffusion by 3% on average; 5 elements' diffusion coefficients at high temperatures by a factor of 6.9 on average (all too low); 7 tracers' activation energies in compounds by 27% on average (5 too high); and 4 tracers' diffusion coefficients in compounds by a factor of 110 on average (all too low). Those are in Al, Co, Cu, Mo, MoSi2, Ni2Si, Ni3Al, NiAl, TiAl and W, and we found no firm value for Ru, Rh or Ir. Only the compounds' tracers were outside our limits. Compounds were taken as exactly stoichiometric, though a slight excess of one element can move their energies by more than these misses.", "our_tests": "In r²SCAN, in five or six crystals of high symmetry, cells of over twice the size moved 24 single defects' formation energies by 2% on average (0.13 eV at most), and 10 vacancies' barriers by 2% (0.08 eV). One of those cells' 9 searches for an interstitial missed its lowest form, by 0.2 eV. Denser k-points moved such energies by under 1% on average, and prefactors by up to threefold. A second search, on another potential, repeated 20 of 20 defects' barriers, and VASP's single points differed on 13 by under 1% on average (0.04 eV at most). A search can still miss a lower form or route. ", "about": "Defects are dilute and in equilibrium, which a real film may be far from at 400 °C or less. All methods take their entropies from r²SCAN's classical harmonic vibrations, with any under 1.0 THz raised to that, and with an even thermal expansion to first order. Electrons' and spins' entropies are left out. Lengths are in Å, volumes in Å³, charges in e and moments in μB. Bader charges are rough, and are left out where the program found their basins unstable.", "search": "Each unlike site's vacancy was shaken, and an extra atom was tried in the holes and as dumbbells. DFT relaxed the lowest few of each.", "supercell": [[0.0, 9.507, -9.507], [-9.507, 9.507, 0.0], [9.507, 0.0, 9.507]], "perfect crystal, in r²SCAN": {"W": {"mean Bader volume": 15.9}}, "sets of far-apart defects that keep the composition, eV": {"W's vacancy and interstitial": {"r²SCAN": 14.33, "PBEsol": 13.73, "RPBE": 13.18}}, "defects": [{"defect": "W vacancy", "pure": {"formation energy, eV": {"r²SCAN": 3.62, "PBEsol": 3.42, "RPBE": 3.22}, "log10 of its share of the sites at 400 °C": {"r²SCAN": -26.8, "PBEsol": -25.3, "RPBE": -23.8}}, "r²SCAN relaxation volume": -5.7, "r²SCAN formation entropy, in k": 0.7, "in r²SCAN": {"parts": [{"part": "W vacancy", "neighbours": {"W": "8 at 2.71, 6 at 3.14"}, "neighbours in the perfect cell": {"W": "8 at 2.74, 6 at 3.17"}}]}, "structure": {"elements, in order": "W107", "positions": [[0.0, 3.1736, -3.1736], [0.0001, -0.0047, 0.0046], [-3.1644, 9.5023, -6.338], [-1.5849, 11.0931, -7.9227], [-3.1645, 6.3379, -3.1736], [-1.5668, 7.9049, -4.7712], [-0.0001, 9.4806, -6.3381], [-3.173, 3.165, -0.0039], [-1.5848, 4.7531, -1.5828], [0.0, 6.3379, -3.1952], [1.567, 7.9048, -4.771], [-0.0001, 3.1691, 0.0001], [1.5847, 4.7532, -1.5828], [3.1643, 6.3381, -3.1737], [1.5847, 1.5863, 1.5841], [3.1729, 3.1651, -0.0039], [3.1644, -0.0047, 3.169], [-6.3426, 12.6806, -6.3382], [-4.7518, 14.2601, -7.9228], [-6.3341, 9.5109, -3.1651], [-4.7535, 11.0915, -4.7553], [-3.1689, 12.676, -6.338], [-6.3426, 6.338, 0.0045], [-4.7535, 7.9207, -1.5846], [-3.1611, 9.499, -3.177], [-1.5849, 11.0932, -4.7532], [-3.169, 6.338, 0.0], [-1.5848, 7.9227, -1.5828], [-0.0001, 9.5024, -3.1736], [1.5848, 11.0932, -4.7532], [-1.5847, 4.7533, 1.5843], [-0.0001, 6.338, -0.0036], [1.5848, 7.9228, -1.5828], [3.161, 9.4989, -3.1769], [0.0, 3.1654, 3.169], [1.5846, 4.7534, 1.5843], [3.1689, 6.338, 0.0], [4.7534, 7.9206, -1.5845], [3.1689, 3.169, 3.1689], [4.7517, 4.7532, 1.5842], [6.3426, 6.3379, 0.0046], [4.7534, 1.5845, 4.7517], [6.3426, 3.1735, 3.169], [6.3339, 0.004, 6.3419], [-7.9401, 17.4119, -7.905], [-7.9403, 14.2779, -4.7715], [-6.3646, 15.8449, -6.338], [-7.9243, 11.0915, -1.5845], [-6.3459, 12.6839, -3.177], [-4.7518, 14.2602, -4.7532], [-6.346, 9.4991, 0.0079], [-4.7535, 11.0915, -1.5846], [-3.1729, 12.672, -3.1651], [-1.5847, 14.2603, -4.7534], [-4.7517, 7.9228, 1.5841], [-3.1729, 9.5109, -0.004], [-1.5828, 11.0914, -1.5846], [-0.0001, 12.676, -3.1691], [-3.1727, 6.338, 3.1689], [-1.5847, 7.9226, 1.5844], [0.0, 9.5068, 0.0], [1.5826, 11.0914, -1.5845], [-0.0001, 6.338, 3.169], [1.5846, 7.9226, 1.5843], [3.1729, 9.5109, -0.0039], [4.7534, 11.0914, -1.5845], [1.5845, 4.7533, 4.7536], [3.1725, 6.3379, 3.169], [4.7518, 7.9227, 1.5842], [6.346, 9.499, 0.008], [3.1729, 3.165, 6.3419], [4.7515, 4.7531, 4.7538], [6.3642, 6.338, 3.1689], [7.9401, 7.9048, 1.6022], [6.346, 3.177, 6.33], [7.9401, 4.7709, 4.736], [7.9243, 1.5845, 7.9225], [-4.7517, 17.4298, -4.7532], [-4.7535, 14.2623, -1.5845], [-3.169, 15.8449, -3.1691], [-4.7535, 11.0915, 1.5863], [-3.1611, 12.6839, 0.0079], [-1.5848, 14.2601, -1.5863], [-3.169, 9.5069, 3.169], [-1.5848, 11.0897, 1.5842], [-0.0001, 12.6805, 0.0045], [1.5847, 14.2601, -1.5863], [-1.5846, 7.9226, 4.7536], [-0.0001, 9.5106, 3.169], [1.5847, 11.0897, 1.5841], [3.161, 12.6839, 0.008], [0.0, 6.338, 6.3415], [1.5846, 7.9226, 4.7536], [3.1689, 9.5069, 3.169], [4.7535, 11.0914, 1.5863], [3.1689, 6.338, 6.3378], [4.7517, 7.9228, 4.7538], [4.7535, 4.7553, 7.9225], [-1.5848, 17.4297, -1.5862], [-1.5671, 14.2781, 1.6017], [-0.0002, 15.8448, 0.0264], [-1.5849, 11.0896, 4.7538], [0.0001, 12.7024, 3.1691], [1.567, 14.278, 1.6025], [0.0, 9.507, 6.3379], [1.5848, 11.0897, 4.7538], [1.5848, 7.9228, 7.9206]]}}, {"defect": "W interstitial", "pure": {"formation energy, eV": {"r²SCAN": 10.71, "PBEsol": 10.31, "RPBE": 9.97}, "log10 of its share of the sites at 400 °C": {"r²SCAN": -74.2, "PBEsol": -71.2, "RPBE": -68.6}}, "r²SCAN relaxation volume": 26.6, "r²SCAN formation entropy, in k": 11.3, "in r²SCAN": {"parts": [{"part": "W interstitial", "neighbours": {"W": "1 at 2.23, 1 at 2.29, 1 at 2.50, 2 at 2.64, 2 at 2.77"}, "Bader charge": -0.31, "Bader volume": 15.1}], "dumbbell": "W and W share W's site, 2.23 Å apart along about ⟨1-22⟩.", "other atoms far off any site, with that distance": [["W", 1.11]]}, "structure": {"elements, in order": "W109", "positions": [[0.0114, 3.166, -3.166], [-0.0114, 0.003, -0.003], [-3.2226, 9.5622, -6.3198], [-1.6086, 11.1317, -7.9443], [-3.1962, 6.3463, -3.1451], [-1.5792, 7.9156, -4.7556], [0.0089, 9.5934, -6.3415], [-3.1877, 3.1933, -0.0092], [-1.5966, 4.7465, -1.5672], [-0.0088, 6.3345, -3.0825], [1.5793, 7.9203, -4.7603], [0.0, 3.1683, -0.0007], [1.6086, 4.7317, -1.5443], [3.2225, 6.3561, -3.1139], [1.5967, 1.6018, 1.5775], [3.1877, 3.1598, 0.0242], [3.1962, 0.024, 3.1773], [-6.2844, 12.6209, -6.3562], [-4.7483, 14.2639, -7.9203], [-6.3193, 9.4827, -3.1598], [-4.725, 11.0676, -4.7402], [-3.1602, 12.6866, -6.3407], [-6.3107, 6.3297, -0.024], [-4.7372, 7.9186, -1.5849], [-3.147, 9.4933, -3.162], [-1.5844, 11.1042, -4.7502], [-3.1621, 6.3362, 0.0048], [-1.5815, 7.9218, -1.5707], [0.0, 9.5022, -3.1738], [1.5815, 11.1053, -4.7542], [-1.5817, 4.7591, 1.5845], [0.0029, 6.3318, 0.013], [1.5844, 7.9258, -1.5718], [3.1471, 9.514, -3.1827], [-0.0028, 3.182, 3.1627], [1.5817, 4.7535, 1.5901], [3.1602, 6.3353, 0.0106], [4.725, 7.9358, -1.6085], [3.1622, 3.1738, 3.1671], [4.7484, 4.7558, 1.5878], [6.2844, 6.3199, -0.0552], [4.7372, 1.5842, 4.7496], [6.3108, 3.1451, 3.1606], [6.3193, 0.0092, 6.3136], [-7.7087, 17.5249, -8.0179], [-7.5032, 13.9905, -4.4837], [-6.32, 15.8375, -6.3306], [-7.9215, 11.068, -1.5611], [-6.2096, 12.5457, -3.0387], [-4.6856, 14.253, -4.746], [-6.2838, 9.5266, -0.0196], [-4.6979, 11.0597, -1.5527], [-3.1408, 12.6641, -3.1572], [-1.5739, 14.2619, -4.755], [-4.7071, 7.9198, 1.5872], [-3.1468, 9.4986, 0.0084], [-1.5659, 11.0877, -1.5807], [-0.0019, 12.679, -3.172], [-3.1571, 6.3402, 3.1668], [-1.5752, 7.9201, 1.5868], [0.002, 9.504, 0.003], [1.566, 11.0953, -1.5884], [0.0, 6.338, 3.1689], [1.5739, 7.9211, 1.5859], [3.1408, 9.5189, -0.0119], [4.6979, 11.1233, -1.6164], [1.5752, 4.7559, 4.7511], [3.1571, 6.3358, 3.1711], [4.6856, 7.93, 1.5769], [6.2096, 9.6374, -0.1304], [3.1469, 3.1774, 6.3295], [4.7072, 4.7563, 4.7507], [6.3201, 6.3454, 3.1615], [7.5029, 8.1925, 1.3145], [6.2839, 3.1494, 6.3575], [7.7089, 4.6581, 4.8489], [7.9216, 1.6079, 7.899], [-4.7484, 17.4272, -4.7569], [-4.725, 14.2472, -1.5606], [-3.1602, 15.8477, -3.1797], [-4.7372, 11.0918, 1.5883], [-3.147, 12.669, 0.0136], [-1.5844, 14.2571, -1.5973], [-3.1621, 9.5022, 3.1708], [-1.5815, 11.0776, 1.5851], [0.0, 12.6808, 0.0047], [1.5815, 14.2611, -1.5984], [-1.5817, 7.9225, 4.7478], [0.0029, 9.494, 3.1751], [1.5844, 11.0788, 1.5811], [3.147, 12.6897, -0.007], [-0.0028, 6.3442, 6.3249], [1.5817, 7.9169, 4.7534], [3.1602, 9.4964, 3.1717], [4.725, 11.1154, 1.5712], [3.1622, 6.3398, 6.3331], [4.7484, 7.9191, 4.7512], [4.7372, 4.7574, 7.9228], [-1.6086, 17.4513, -1.6248], [-1.5793, 14.2627, 1.5912], [0.0089, 15.8484, -0.0867], [-1.5966, 11.0742, 4.7604], [-0.0089, 12.5896, 3.1724], [1.5793, 14.2674, 1.5866], [0.0, 9.5077, 6.3386], [1.6086, 11.0513, 4.7753], [1.5967, 7.9295, 7.9051], [0.3332, 5.5877, -5.5875], [-0.3333, 7.0886, -7.0889]]}}], "run_times": ["r²SCAN relaxation of the crystal, and its stresses in each functional, in our DFT code (1 atoms): 14 s on 16 vCPUs (AMD EPYC).", "r²SCAN relaxation in our DFT code, 4 runs (107 to 109 atoms): 10 to 13 s each on one H200.", "r²SCAN single point, with a search for lower electronic states, in our DFT code (108 atoms): 417 s on 16 vCPUs (AMD EPYC).", "PBEsol single point, with a search for lower electronic states, in our DFT code, 3 runs (107 to 109 atoms): 16 to 19 s each on one H200.", "RPBE single point, with a search for lower electronic states, in our DFT code, 3 runs (107 to 109 atoms): 14 to 22 s each on one H200.", "r²SCAN vibrations in our DFT code, 4 runs (107 to 109 atoms): 9 to 220 s each on one H200.", "search for forms on a learned potential, 2 runs (107 to 109 atoms): 44 to 56 s each on 16 vCPUs (AMD EPYC).", "r²SCAN single points on proposed structures in our DFT code, 2 runs (107 to 109 atoms): 10 to 11 s each on one H200.", "r²SCAN single point, with a search for lower electronic states, in our DFT code, 2 runs (107 to 109 atoms): 21 to 22 s each on one H200."]}